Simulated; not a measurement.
{"material": "amorphous Mg₅₃Si₄₇ oxynitride with 5% N", "family": "silicate, aluminate and oxynitride glasses", "design": {"Al": 0, "Mg": 53, "Sr": 0, "La": 0, "Y": 0, "Sc": 0, "Ta": 0, "Ti": 0, "nitrogen": 5}, "nominal_atomic_percent": {"Mg": 21.77, "Si": 19.31, "O": 55.97, "N": 2.95}, "method": "One small cell of this glass, which a learned potential quenched from the melt. r²SCAN in the DFT code relaxed the atoms without spin, in a cell whose volume the potential had set, and HSE06 was run on the result. A gap lies between a cell's highest filled and lowest empty levels at Γ, so tail and defect states count. The formation energy is from the elements' crystals and O₂ and N₂ molecules, with no correction. The quench is many orders of magnitude faster than any real melt's, and the glass has no hydrogen or pores, so a deposited film may be denser or lighter. This composition may crystallise, unmix or lose nitrogen when it is really melted.", "check_against_measurements": "None of these values has been checked against measurements.", "atoms_in_the_cell": {"Mg": 17, "N": 4, "O": 43, "Si": 16}, "shows_crystalline_order": false, "formation_energy_ev_per_atom": -2.753, "r2scan_gap_ev": 4.019, "hse06_gap_ev": 4.949, "relaxation": {"converged": true, "steps": 9, "energy_change_ev": -0.118, "largest_force_left_ev_per_angstrom": 0.048}, "structure_from_the_learned_potential": {"cubic_cell_side_angstrom": 9.97, "positions_angstrom": {"Mg": [[8.858, 8.2, 9.811], [3.57, 4.737, 9.731], [0.372, 9.792, 2.662], [0.355, 7.749, 7.226], [5.337, 5.082, 6.98], [0.599, 3.628, 3.982], [6.103, 0.696, 2.342], [1.903, 5.497, 6.524], [8.64, 5.392, 1.644], [5.243, 3.012, 4.311], [5.429, 2.257, 0.06], [0.91, 5.511, 9.418], [4.03, 8.413, 6.317], [7.933, 5.068, 4.482], [3.166, 3.845, 2.502], [8.161, 8.334, 3.499], [6.685, 9.638, 8.082]], "N": [[5.353, 6.603, 1.287], [3.109, 8.433, 0.555], [7.284, 5.688, 7.202], [4.669, 4.902, 3.577]], "O": [[0.286, 7.919, 3.196], [0.737, 7.623, 9.295], [5.288, 3.26, 6.164], [7.113, 1.621, 0.898], [2.744, 6.204, 8.605], [7.097, 4.786, 2.609], [3.679, 7.441, 3.213], [4.879, 3.887, 1.185], [3.695, 2.164, 3.593], [4.497, 0.835, 1.169], [2.505, 8.578, 7.64], [6.584, 1.693, 3.932], [3.113, 1.959, 7.1], [9.257, 9.849, 0.971], [8.842, 5.264, 9.671], [8.017, 1.242, 6.191], [9.641, 5.423, 3.525], [6.438, 8.804, 2.535], [4.627, 3.741, 8.466], [3.901, 9.766, 4.951], [8.416, 3.379, 7.793], [2.393, 0.068, 2.694], [1.978, 1.12, 0.409], [5.468, 1.305, 8.18], [5.96, 8.185, 6.849], [0.911, 6.981, 5.565], [1.388, 3.031, 2.264], [1.656, 1.219, 4.947], [7.713, 7.113, 5.011], [2.816, 5.792, 1.293], [1.596, 3.69, 5.754], [1.824, 3.746, 9.748], [2.092, 5.623, 3.894], [9.609, 2.419, 0.446], [8.454, 8.214, 7.485], [3.845, 6.288, 5.803], [8.759, 3.068, 4.471], [8.827, 0.331, 3.824], [6.791, 8.604, 9.792], [0.474, 1.721, 7.239], [0.121, 5.498, 7.542], [8.363, 0.9, 8.674], [8.106, 7.238, 1.521]], "Si": [[1.235, 2.573, 0.704], [3.067, 0.124, 1.144], [6.584, 7.832, 1.235], [4.636, 2.46, 7.413], [3.695, 7.124, 1.584], [0.714, 6.619, 4.017], [5.578, 5.068, 2.134], [8.846, 1.883, 7.43], [8.55, 1.19, 0.348], [7.346, 7.309, 6.619], [8.599, 4.995, 8.051], [8.074, 1.583, 4.557], [1.726, 2.175, 6.296], [2.379, 7.793, 9.039], [3.674, 6.104, 4.175], [3.028, 0.787, 4.098]]}}, "structure_relaxed_by_dft": {"cubic_cell_side_angstrom": 9.97, "positions_angstrom": {"Mg": [[8.846, 8.138, 9.767], [3.585, 4.745, 9.779], [0.381, 9.798, 2.653], [0.478, 8.115, 7.148], [5.366, 5.064, 7.011], [0.561, 3.651, 3.976], [6.092, 0.704, 2.343], [1.825, 5.491, 6.461], [8.603, 5.379, 1.614], [5.226, 2.999, 4.345], [5.457, 2.272, 0.058], [0.906, 5.486, 9.32], [4.084, 8.423, 6.305], [7.932, 5.115, 4.543], [3.162, 3.85, 2.542], [8.144, 8.36, 3.455], [6.65, 9.622, 8.112]], "N": [[5.355, 6.586, 1.299], [3.108, 8.422, 0.565], [7.331, 5.668, 7.097], [4.665, 4.915, 3.622]], "O": [[0.293, 7.942, 3.188], [0.745, 7.614, 9.213], [5.255, 3.257, 6.195], [7.13, 1.594, 0.885], [2.787, 6.21, 8.646], [7.095, 4.77, 2.635], [3.687, 7.458, 3.226], [4.874, 3.867, 1.241], [3.678, 2.171, 3.615], [4.497, 0.843, 1.158], [2.533, 8.603, 7.642], [6.577, 1.709, 3.93], [3.083, 1.978, 7.133], [9.266, 9.808, 0.95], [8.831, 5.294, 9.623], [7.99, 1.214, 6.174], [9.631, 5.444, 3.541], [6.432, 8.821, 2.498], [4.651, 3.727, 8.521], [3.945, 9.782, 4.957], [8.315, 3.32, 7.846], [2.404, 0.073, 2.701], [1.977, 1.121, 0.416], [5.438, 1.288, 8.192], [6.0, 8.17, 6.852], [0.846, 7.03, 5.597], [1.375, 3.036, 2.27], [1.661, 1.162, 4.979], [7.734, 7.166, 4.976], [2.817, 5.771, 1.349], [1.622, 3.662, 5.69], [1.833, 3.75, 9.762], [2.075, 5.654, 3.947], [9.611, 2.402, 0.438], [8.515, 8.19, 7.472], [3.825, 6.336, 5.823], [8.748, 3.084, 4.521], [8.826, 0.372, 3.786], [6.793, 8.552, 9.768], [0.438, 1.751, 7.212], [0.155, 5.273, 7.503], [8.376, 0.843, 8.661], [8.1, 7.228, 1.531]], "Si": [[1.234, 2.575, 0.706], [3.069, 0.129, 1.147], [6.591, 7.825, 1.229], [4.612, 2.461, 7.447], [3.696, 7.111, 1.602], [0.692, 6.65, 4.034], [5.576, 5.064, 2.17], [8.803, 1.855, 7.421], [8.567, 1.154, 0.333], [7.403, 7.329, 6.587], [8.606, 4.937, 8.004], [8.067, 1.599, 4.547], [1.717, 2.168, 6.287], [2.387, 7.786, 9.033], [3.666, 6.129, 4.201], [3.033, 0.776, 4.116]]}}, "run_times": ["a learned potential's quench at 7 K/ps in LAMMPS, 4 melts to a run, 4 runs (399 to 402 atoms): 3,713 to 4,321 s each on 4 vCPUs (AMD EPYC).", "a learned potential's quench of 6 small cells in LAMMPS (78 atoms): 235 s on 4 vCPUs (AMD EPYC).", "r²SCAN relaxation, 6 runs (78 to 80 atoms): 22 to 60 s each on 16 vCPUs (AMD EPYC, Intel Xeon).", "r²SCAN single point, 6 runs (78 to 80 atoms): 6 to 27 s each on 16 vCPUs (AMD EPYC, Intel Xeon).", "HSE06 single point, 6 runs (78 to 80 atoms): 14 to 36 s each on 16 vCPUs (AMD EPYC, Intel Xeon)."]}